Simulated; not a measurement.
{"property": "how strain changes a point defect's energies", "host": "zinc-blende GaP", "formula": "GaP", "defect": "Sb on a site of Ga", "symbol": "Sb_Ga", "method": "Plane-wave PAW DFT, in a supercell of 256 sites with one k-point away from Γ, Gaussian smearing of 0.01 eV and no symmetry, at 0 K and without vibrations, dispersion or spin–orbit coupling. Each charge starts from its own lowest site, structure and spin, which a search of many sites, rebonded shapes and random moves had found in r²SCAN and HSE06, without strain. HSE06 relaxed the atoms to 0.005 eV/Å without strain, and to 0.01 at each strain of the series. DD-r²SCAN and r²SCAN each moved the atoms again, without strain. Each method has its own lattice and elastic constants, and its cutoff's middle is 390 eV in HSE06, 450 eV in DD-r²SCAN and 450 eV in r²SCAN. DD-r²SCAN is a dielectric-dependent global hybrid on r²SCAN, whose 10.7% of exact exchange is the inverse of r²SCAN's optical permittivity. G₀W₀ gives only the slope of the host's gap, on r²SCAN's orbitals and lattice and among 6×6×6 k-points. Each relaxed cell was searched for lower electronic states, with an open shell's net spin held. A strained one starts from the unstrained structure and magnetic order, so another form may come lower under strain. Dipoles come from the stress less the perfect supercell's, averaged over the defect's own symmetry. Charged formation energies have Kumagai and Oba's correction, with r²SCAN's static permittivity and its slope in the strain. Their dipoles take the band edge's own slope, in place of the program's estimated offset.", "known_error": "Against measurements, and as a share of their mean size, HSE06 missed the volumes of 12 dopants in Si, Ge, GaAs and diamond by 20% on average, the pressure shifts of 16 levels in Si, Ge, GaAs and InP by 19%, and the traceless dipoles of 6 defects in Si and diamond by 26%, with every clear sign right. Most of those levels' shifts are largely the band's own. No other host was checked, and so no oxide or nitride.", "definitions": "Strain and stress are positive in tension. The conventional cell's a lies along x and its b in the plane of x and y, and tensors are listed as xx, yy, zz, yz, xz and xy. The elastic dipole is minus the formation energy's slope in the strain, with the atoms' chemical potentials fixed. The relaxation volume is that energy's slope in the pressure, where 1 Å³ is 6.24 meV/GPa. It's the crystal's change of volume at a fixed number of sites. An atom's listed neighbours are only its nearest, and may leave out bonds that are over about a tenth longer. A charged defect's values depend on where its electrons go, and have the Fermi level tied to the valence band's top unless they name the conduction band. Where a strain splits either edge, dipoles and slopes take its mean, while the series takes the highest valence state and the lowest conduction one. Under biaxial strain the crystal is a film on the named plane with a free face, and under uniaxial stress a bar along the named direction with free sides, both by linear elasticity.", "notes": ["By the search it can also take the charge -1, at which it wasn't strained.", "At a biaxial strain of -2% in HSE06, the charge 0 may have changed its form, as an atom moved 0.43 Å and its energy is 34 meV lower than the stresses account for.", "At a uniaxial strain of -1% in HSE06, the charge 0 may have changed its form, as an atom moved 0.40 Å and its energy is 21 meV lower than the stresses account for."], "host_crystal": {"space_group": "F-43m", "a_b_c_Å": {"HSE06": [5.465, 5.465, 5.465], "DD-r²SCAN": [5.444, 5.444, 5.444], "r²SCAN": [5.452, 5.452, 5.452]}, "volume_per_atom_Å3": {"HSE06": 20.4, "DD-r²SCAN": 20.17, "r²SCAN": 20.26}, "bulk_modulus_GPa": {"HSE06": 88, "DD-r²SCAN": 91, "r²SCAN": 88}, "elastic_constants_in_HSE06_GPa": {"C11": 142, "C12": 61, "C44": 72}, "band_gap_eV": {"HSE06": 2.27, "DD-r²SCAN": 2.35, "r²SCAN": 1.85}, "gap_under_pressure_meV_per_GPa": {"HSE06": -20.1, "DD-r²SCAN": -17.8, "r²SCAN": -19.1, "G₀W₀": -13.3}, "dipole_to_add_per_unit_charge_for_the_conduction_band_in_HSE06_eV": [-1.8, -1.8, -1.8, 0.0, 0.0, 0.0]}, "states": [{"charge": 2, "net_spin_μB": 0, "structure_in_HSE06": {"point_group_within_0.04_Å": "-43m", "in_words": "One Sb has 4 P at 2.49 Å, and lies on a site of Ga, which in the perfect crystal has 4 neighbours at a mean 2.37 Å.", "nearest_atoms_Å": ["Sb 0.00 0.00 0.00", "P -1.44 -1.44 -1.44", "P 1.44 1.44 -1.44", "P 1.44 -1.44 1.44", "P -1.44 1.44 1.44"]}, "Bader_charges_and_volumes_in_HSE06": "Sb +0.85 e and 23.5 Å³; the perfect host's Ga +0.97 e and 14.6 Å³; the perfect host's P -0.97 e and 26.2 Å³", "elastic_dipole_eV": {"HSE06": [7.3, 7.3, 7.3, 0.0, 0.0, 0.0], "DD-r²SCAN": [7.7, 7.7, 7.7, 0.0, 0.0, 0.0], "r²SCAN": [7.9, 7.9, 7.9, 0.0, 0.0, 0.0]}, "relaxation_volume_Å3": {"HSE06": 13.4, "DD-r²SCAN": 13.6, "r²SCAN": 14.3}, "relaxation_volume_with_the_Fermi_level_at_the_conduction_band_Å3": {"HSE06": 7.0, "DD-r²SCAN": 7.9, "r²SCAN": 8.2}, "slopes_of_the_formation_energy": {"meV_per_%_of_biaxial_strain": {"(0 0 1)": {"HSE06": -84, "DD-r²SCAN": -88, "r²SCAN": -90}}, "meV_per_%_of_strain_under_uniaxial_stress": {"[1 1 0]": {"HSE06": -41, "DD-r²SCAN": -43, "r²SCAN": -44}}}}, {"charge": 1, "net_spin_μB": 1, "structure_in_HSE06": {"point_group_within_0.04_Å": "-43m", "in_words": "One Sb has 4 P at 2.58 Å, and lies on a site of Ga, which in the perfect crystal has 4 neighbours at a mean 2.37 Å. The largest moments, in μB, are 0.15 on P, 0.15 on P, 0.15 on P and 0.15 on P.", "nearest_atoms_Å": ["Sb 0.00 0.00 0.00", "P -1.49 -1.49 -1.49", "P 1.49 1.49 -1.49", "P 1.49 -1.49 1.49", "P -1.49 1.49 1.49"]}, "Bader_charges_and_volumes_in_HSE06": "Sb +0.82 e and 24.9 Å³", "elastic_dipole_eV": {"HSE06": [8.5, 8.5, 8.5, 0.0, 0.0, 0.0], "DD-r²SCAN": [8.9, 8.9, 8.9, 0.0, 0.0, 0.0], "r²SCAN": [8.8, 8.8, 8.8, 0.0, 0.0, 0.0]}, "relaxation_volume_Å3": {"HSE06": 15.5, "DD-r²SCAN": 15.7, "r²SCAN": 16.2}, "relaxation_volume_with_the_Fermi_level_at_the_conduction_band_Å3": {"HSE06": 12.3, "DD-r²SCAN": 12.8, "r²SCAN": 13.1}, "slopes_of_the_formation_energy": {"meV_per_%_of_biaxial_strain": {"(0 0 1)": {"HSE06": -97, "DD-r²SCAN": -102, "r²SCAN": -102}}, "meV_per_%_of_strain_under_uniaxial_stress": {"[1 1 0]": {"HSE06": -47, "DD-r²SCAN": -50, "r²SCAN": -50}}}}, {"charge": 0, "net_spin_μB": 0, "structure_in_HSE06": {"point_group_within_0.04_Å": "-43m", "in_words": "One Sb has 4 P at 2.65 Å, and lies on a site of Ga, which in the perfect crystal has 4 neighbours at a mean 2.37 Å.", "nearest_atoms_Å": ["Sb 0.00 0.00 0.00", "P -1.53 -1.53 -1.53", "P 1.53 1.53 -1.53", "P 1.53 -1.53 1.53", "P -1.53 1.53 1.53"]}, "Bader_charges_and_volumes_in_HSE06": "Sb +0.81 e and 25.8 Å³", "elastic_dipole_eV": {"HSE06": [9.8, 9.8, 9.8, 0.0, 0.0, 0.0], "DD-r²SCAN": [10.3, 10.3, 10.3, 0.0, 0.0, 0.0], "r²SCAN": [10.0, 10.0, 10.0, 0.0, 0.0, 0.0]}, "relaxation_volume_Å3": {"HSE06": 18.0, "DD-r²SCAN": 18.1, "r²SCAN": 18.3}, "slopes_of_the_formation_energy": {"meV_per_%_of_biaxial_strain": {"(0 0 1)": {"HSE06": -113, "DD-r²SCAN": -118, "r²SCAN": -115}}, "meV_per_%_of_strain_under_uniaxial_stress": {"[1 1 0]": {"HSE06": -55, "DD-r²SCAN": -58, "r²SCAN": -57}}}}], "levels": [{"transition": "(+2/+1)", "above_the_valence_band_eV": {"HSE06": 1.06, "DD-r²SCAN": 1.03, "r²SCAN": 0.7}, "growth_of_its_distance_from_the_valence_band_meV_per_GPa": {"HSE06": 13, "DD-r²SCAN": 13, "r²SCAN": 11}, "growth_of_its_distance_from_the_conduction_band_meV_per_GPa": {"HSE06": -33, "DD-r²SCAN": -31, "r²SCAN": -30}}, {"transition": "(+1/0)", "above_the_valence_band_eV": {"HSE06": 1.44, "DD-r²SCAN": 1.47, "r²SCAN": 1.12}, "growth_of_its_distance_from_the_valence_band_meV_per_GPa": {"HSE06": 16, "DD-r²SCAN": 15, "r²SCAN": 13}, "growth_of_its_distance_from_the_conduction_band_meV_per_GPa": {"HSE06": -36, "DD-r²SCAN": -33, "r²SCAN": -32}}], "agreement_of_the_methods": "Each of the defect's volumes and slopes has 3 methods. Of the 15 that aren't close to zero, they agree on every sign, and their range is a median 6% of the largest size. They agree on the order of the charges' volumes.", "series_in_HSE06": {"hydrostatic_pressure": {"volume_change_%": [-1.5, 0.0, 1.5], "pressure_GPa": [1.36, 0.0, -1.27], "band_gap_eV": [2.246, 2.271, 2.295], "charge_+2": {"change_in_formation_energy_meV": [111, 0, -107], "the_same_at_the_conduction_band_meV": [61, 0, -59], "mean_distance_from_Sb_to_its_4_nearest_P_Å": [2.482, 2.492, 2.501]}, "charge_+1": {"change_in_formation_energy_meV": [128, 0, -124], "the_same_at_the_conduction_band_meV": [103, 0, -100], "mean_distance_from_Sb_to_its_4_nearest_P_Å": [2.568, 2.579, 2.591]}, "charge_0": {"change_in_formation_energy_meV": [149, 0, -146], "mean_distance_from_Sb_to_its_4_nearest_P_Å": [2.642, 2.653, 2.664]}, "(+2/+1)_above_the_valence_band_eV": [1.078, 1.06, 1.043], "(+1/0)_above_the_valence_band_eV": [1.458, 1.437, 1.415]}, "biaxial_strain_on_(0 0 1)": {"strain_%": [-2.0, -1.0, 0.0, 1.0, 2.0], "stress_GPa": [-3.21, -1.55, 0.0, 1.46, 2.82], "volume_change_per_unit_strain": 1.14, "band_gap_eV": [2.046, 2.16, 2.271, 2.114, 1.959], "rise_of_the_valence_top_beyond_its_mean_slope_meV": [81, 38, 0, 71, 139], "what_spin–orbit_coupling_would_add_to_that_rise_meV": [0, 0, 0, -18, -24], "charge_+2": {"change_in_formation_energy_meV": [328, 160, 0, 58, 108], "the_same_at_the_conduction_band_meV": [-122, -62, 0, -256, -516], "mean_distance_from_Sb_to_its_4_nearest_P_Å": [2.477, 2.484, 2.492, 2.499, 2.507]}, "charge_+1": {"change_in_formation_energy_meV": [263, 132, 0, -28, -64], "the_same_at_the_conduction_band_meV": [38, 21, 0, -185, -376], "mean_distance_from_Sb_to_its_4_nearest_P_Å": [2.561, 2.57, 2.579, 2.588, 2.596]}, "charge_0": {"change_in_formation_energy_meV": [146, 107, 0, -118, -246], "mean_distance_from_Sb_to_its_4_nearest_P_Å": [2.604, 2.644, 2.653, 2.661, 2.669]}, "(+2/+1)_above_the_valence_band_eV": [0.995, 1.033, 1.06, 0.974, 0.888], "(+1/0)_above_the_valence_band_eV": [1.319, 1.411, 1.437, 1.347, 1.255]}, "uniaxial_stress_along_[1 1 0]": {"strain_%": [-1.0, 0.0, 1.0], "stress_GPa": [-1.5, 0.0, 1.44], "volume_change_per_unit_strain": 0.56, "band_gap_eV": [2.175, 2.271, 2.183], "rise_of_the_valence_top_beyond_its_mean_slope_meV": [60, 0, 34], "what_spin–orbit_coupling_would_add_to_that_rise_meV": [-17, 0, -6], "charge_+2": {"change_in_formation_energy_meV": [161, 0, 27], "the_same_at_the_conduction_band_meV": [-31, 0, -149], "mean_distance_from_Sb_to_its_4_nearest_P_Å": [2.488, 2.492, 2.495]}, "charge_+1": {"change_in_formation_energy_meV": [96, 0, -30], "the_same_at_the_conduction_band_meV": [0, 0, -118], "mean_distance_from_Sb_to_its_4_nearest_P_Å": [2.574, 2.579, 2.581]}, "charge_0": {"change_in_formation_energy_meV": [2, 0, -102], "mean_distance_from_Sb_to_its_4_nearest_P_Å": [2.623, 2.653, 2.644]}, "(+2/+1)_above_the_valence_band_eV": [0.996, 1.06, 1.003], "(+1/0)_above_the_valence_band_eV": [1.342, 1.437, 1.365]}}, "run_times": ["HSE06 relaxation and search for lower states of the perfect supercell, in the DFT code (256 atoms): 56 s on one H200.", "HSE06 relaxation and search for lower states, in the DFT code, 4 runs (256 atoms): 57 to 84 s each on one H100.", "HSE06 relaxations and searches for lower states under strain of the perfect supercell, in the DFT code, 2 runs (256 atoms): 99 to 100 s each on one H200.", "HSE06 relaxations and searches for lower states under strain of the perfect supercell, in the DFT code (256 atoms): 179 s on one H100.", "HSE06 relaxations and searches for lower states under strain, in the DFT code, 3 runs (256 atoms): 397 to 505 s each on one H100.", "DD-r²SCAN relaxation and search for lower states of the perfect supercell, in the DFT code (256 atoms): 72 s on one H100.", "DD-r²SCAN relaxation and search for lower states, in the DFT code, 3 runs (256 atoms): 86 to 114 s each on one H100.", "r²SCAN relaxation and search for lower states of the perfect supercell, in the DFT code (256 atoms): 176 s on 32 vCPUs (AMD EPYC).", "r²SCAN relaxation and search for lower states, in the DFT code, 3 runs (256 atoms): 241 to 821 s each on 32 vCPUs (AMD EPYC 9755)."]}